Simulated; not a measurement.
{"formula": "ZrPt3Al2", "space_group": "P6_3/mmc", "property": "orbital make-up of the electronic states", "method": {"name": "r²SCAN, with Löwdin's projections of the states", "program": "our DFT code", "known_error": "In our tests on 61 crystals, our DFT code and VASP agreed within 0.05 eV on a centre and 1 point on a share nine times in ten, but another choice of orbitals often changes a share by 10 to 60% of itself, and typically moves a centre by 0.1 eV, or by 0.3 for an early metal's d and 0.7 for a metal's p."}, "notes": ["Our DFT code projects the states on free atoms' orbitals, made orthogonal by Löwdin's method, and our own script averages over energy, so counts and shares are approximate.", "A shell's centre is the mean energy of the middle 80% of its filled states, over all its element's atoms, and its marks are the means around their 10% and 90% points. Its count includes its share of the bonds, so a formally empty shell has one too.", "Energies are from the Fermi level, and states are counted down to −12 eV, or −17 for Zr 4d and Al 3p. A shell may have gaps between its marks, so its centre is a mean and needn't be a level. Weight in a distant band can pull a mark far out, and the centre too.", "Densities of states are of both spins, and are converged to about 5%, except beside narrow peaks and in dips. Those at the Fermi level are averaged over about 0.1 eV, so beside a steep edge they take in its tail.", "The rest of the states lies in shells that aren't named, such as most elements' outer s, or in no orbital, as between the atoms. Most metals' empty p shells aren't projected on, so their neighbours' counts and shares take in part of that weight.", "These states are calculated without spin–orbit coupling, which would split Pt 5d."], "structure": {"cell": {"a": 4.28, "c": 12.212}, "sites": [["Zr", "2b", 0, 0, 0.25], ["Pt", "2a", 0, 0, 0], ["Pt", "4f", "1/3", "2/3", 0.1324], ["Al", "4f", "1/3", "2/3", 0.578]], "relaxed_in": "r²SCAN", "starting_structure": "a guess, made by putting other elements into another crystal's structure, and relaxing or resizing it with learned potentials"}, "values": {"filled_shells": {"Zr 4d": {"electrons_per_atom": 2.9, "centre_eV": -3.12, "lower_mark_eV": -6.3, "upper_mark_eV": -0.5}, "Pt 5d": {"electrons_per_atom": 9.0, "centre_eV": -4.39, "lower_mark_eV": -6.4, "upper_mark_eV": -2.4}, "Al 3p": {"electrons_per_atom": 2.3, "centre_eV": -4.48, "lower_mark_eV": -8.3, "upper_mark_eV": -1.0}}, "states_at_the_fermi_level_per_eV_per_atom": 0.35, "mean_states_per_eV_per_atom_in_ranges_from_the_fermi_level": {"−1.5 to 0 eV": 0.34, "−0.3 to 0 eV": 0.33, "0 to 0.3 eV": 0.38, "0 to 1.5 eV": 0.48}, "shares_at_the_fermi_level_percent": {"Pt 5d": 34, "Zr 4d": 34, "Al 3p": 17, "the rest": 14}, "states_at_the_fermi_level_per_eV_per_atom_of_its_element": {"Zr 4d": 0.7, "Pt 5d": 0.24, "Al 3p": 0.18}}, "ground_state": {"method": "r²SCAN", "program": "our DFT code", "energy_above_hull_meV_per_atom": 18, "magnetic_order": "none"}, "notes_on_the_results": {"notes": ["Within 1.5 eV of the Fermi level the density of states, per eV and atom and averaged over about 0.1 eV, is highest (0.60) at +0.50 eV. Within 1.5 eV of the Fermi level it is lowest (0.23) at −0.55 eV."]}, "run_times": {"this_property": ["Our DFT code, r²SCAN single point with density of states (12 atoms, 300 k-points, 1,944-point k-mesh for the density of states): 20 s on 16 vCPUs (AMD EPYC)."]}}